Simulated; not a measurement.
{"formula": "LaSiF7", "space_group": "P2_1/c", "property": "orbital make-up of the electronic states", "method": {"name": "r²SCAN, with Löwdin's projections of the states", "program": "our DFT code", "known_error": "In our tests on 61 crystals, our DFT code and VASP agreed within 0.05 eV on a centre and 1 point on a share nine times in ten, but another choice of orbitals often changes a share by 10 to 60% of itself, and typically moves a centre by 0.1 eV, or by 0.3 for an early metal's d and 0.7 for a metal's p."}, "notes": ["Our DFT code projects the states on free atoms' orbitals, made orthogonal by Löwdin's method, and our own script averages over energy, so counts and shares are approximate.", "A shell's centre is the mean energy of the middle 80% of its filled states, over all its element's atoms, and its marks are the means around their 10% and 90% points. Its count includes its share of the bonds, so a formally empty shell has one too.", "What a shell has below the lowest energy that is counted, as in the 2s bands of N, O and F, is left out, so its count can be short.", "Energies are from the valence-band top, and states are counted down to −12 eV. A shell may have gaps between its marks, so its centre is a mean and needn't be a level. Weight in a distant band can pull a mark far out, and the centre too.", "The shares of the highest filled and the lowest empty state are means over any states that are degenerate with them. Those within 0.3 eV can differ, since a flatter band nearby can outweigh that state.", "The rest of the states lies in shells that aren't named, such as most elements' outer s, or in no orbital, as between the atoms. Most metals' empty p shells aren't projected on, so their neighbours' counts and shares take in part of that weight.", "The d shell of La is wide enough to take in part of the neighbours' states, so its weight in the filled states can be too high.", "The f shell of La is empty in the free atom, so its count is mixed in from other states, and its weight in the filled states depends much on the projection.", "r²SCAN puts the empty f levels of La too low, so their share of the lowest empty states can be too high.", "The remaining notes are on the crystal's structure and ground state.", "The gap of a halide in r²SCAN is typically 25 to 35% too narrow, by our tests."], "caution": "The crystal's structure or ground state is in some doubt; see the notes after the results.", "structure": {"cell": {"a": 9.026, "b": 5.117, "c": 12.218, "beta": 120.07}, "sites": [["La", "4e", 0.1877, 0.2404, 0.2586], ["Si", "4e", 0.2824, 0.745, 0.0425], ["F", "4e", 0.0653, 0.7391, 0.9554], ["F", "4e", 0.052, 0.6788, 0.7208], ["F", "4e", 0.274, 0.5483, 0.1507], ["F", "4e", 0.274, 0.007, 0.1229], ["F", "4e", 0.2902, 0.0193, 0.4625], ["F", "4e", 0.2918, 0.5575, 0.4355], ["F", "4e", 0.5019, 0.2431, 0.3698]], "relaxed_in": "r²SCAN", "starting_structure": "a guess, made by putting other elements into a known structure and scaling its cell"}, "values": {"filled_shells": {"La 5d": {"electrons_per_atom": 0.8, "centre_eV": -2.36, "lower_mark_eV": -4.6, "upper_mark_eV": -0.7}, "La 4f": {"electrons_per_atom": 0.2, "centre_eV": -1.44, "lower_mark_eV": -3.8, "upper_mark_eV": -0.3}, "Si 3p": {"electrons_per_atom": 0.6, "centre_eV": -4.17, "lower_mark_eV": -4.4, "upper_mark_eV": -3.2}, "F 2p": {"electrons_per_atom": 5.6, "centre_eV": -1.68, "lower_mark_eV": -4.2, "upper_mark_eV": -0.2}}, "shares_within_0.3_eV_of_the_valence_band_top_percent": {"F 2p": 99, "the rest": 1}, "shares_within_0.3_eV_of_the_conduction_band_bottom_percent": {"La 4f": 98, "F 2p": 1, "La 5d": 1}, "shares_of_the_highest_filled_state_percent": {"F 2p": 99, "the rest": 1}, "shares_of_the_lowest_empty_state_percent": {"La 4f": 99, "F 2p": 1, "La 5d": 1}}, "ground_state": {"method": "r²SCAN", "program": "our DFT code", "energy_above_hull_meV_per_atom": 0, "magnetic_order": "none"}, "notes_on_the_results": {"notes": ["The remaining notes are on the crystal's structure and ground state.", "The crystal's relaxation moved far from the starting structure."]}, "run_times": {"this_property": ["Our DFT code, r²SCAN single point with density of states (36 atoms, 45 k-points, 462-point k-mesh for the density of states): 52 s on 16 vCPUs (AMD EPYC)."]}}